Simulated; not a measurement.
{"material": "I-42d ZnGeAs₂(101) on F-43m InP(110)", "family": "junctions of semiconductors and insulators", "design": {"substrate": "InP", "film": "ZnGeAs2", "fit": 1}, "method": "One abrupt interface between two stoichiometric slabs in vacuum, at 0 K, with the film strained to the substrate. Indices are on the axes of each space group's standard setting. Each crystal was relaxed beforehand in r²SCAN+rVV10 in VASP. The learned potential PET-MAD ranked its faces and endings, and with D3 chose the arrangement, and but for magnetic metals and some other magnets set the film's thinning and inner displacements and each slab's far face, which DFT holds as they are. r²SCAN+rVV10 in our DFT code (PAW, 480 eV, dipole correction) relaxed up to 6 Å on each side of the interface, and the same atoms of each slab alone, for up to three pairs of endings. The values are those of the pair with the highest work of separation less the cost of its two cuts, which is the potential's less what the bare slabs gain in DFT. Band edges are those of the unstrained bulk crystals in HSE06, plus any spin–orbit shift from r²SCAN in VASP, lined up by the atoms' potentials in each slab's middle, and followed to the interface along any field there.", "check_against_measurements": {"summary": "The valence offsets were compared with published measurements on 103 pairs, whatever face was measured, and the conduction offsets on 40, many of them derived from measured gaps. They were 0.91 and 0.93 eV off (root mean square). Half of the valence offsets were within 0.38 eV, but 19 missed by over 1 eV, and the worst by 3.9 eV. Sorted afterwards, those with a face that is said to be made neutral by a partly filled plane, or with a warning of a field, did no better than predicting no change, and those with a gap of over 6 eV were about 1.2 eV off. The work and the dipole are unchecked. About a fifth of the library was added after this comparison: most of its magnets, ordered alloys and semimetals, every crystal of over 24 atoms, and those with Pr, Nd or a noble gas.", "properties": {"valence offset": {"bar": "missed, with a mean error in a change of 0.92 eV, against a bar of 0.35 and 1.76 for predicting no change", "least_change_taken_as_resolved": "0.95 eV"}, "conduction offset": {"bar": "missed, with a mean error in a change of 0.70 eV, against a bar of 0.35 and 1.42 for predicting no change", "least_change_taken_as_resolved": "0.95 eV"}}}, "known_limit": "Our DFT code often warns that a k-mesh, which is shifted off Γ, lacks the crystal's symmetry. For 107 bulk crystals with that warning, the HSE06 gaps were within 0.1 eV of VASP's. Its effect on the slabs is untested.", "warnings": ["Nothing tests how far the two crystals would react in time, or whether this interface could be grown. Other faces, endings or oxygen contents can give very different values."], "caution": "Some of these results are doubtful; see the notes after them.", "substrate": {"formula": "InP", "space_group": "F-43m", "lattice_lengths_A": [5.886, 5.886, 5.886], "face": "(110)", "cells_in_the_ending": 1, "outer_planes_before_relaxing": "InP, InP at 2.1 Å", "on_the_relaxed_bare_face": "each element's outermost atom lies at a depth of 0.0 Å for P and 0.7 Å for In", "hse06_gap_eV": 1.38, "r2scan_rvv10_gap_without_spin_orbit_coupling_eV": 1.06, "spin_orbit_coupling_included": true, "bare_ionisation_energy_eV": 5.62, "bare_electron_affinity_eV": 4.24}, "film": {"formula": "ZnGeAs2", "space_group": "I-42d", "lattice_lengths_A": [5.655, 5.655, 11.166], "face": "(101)", "cells_in_the_ending": 2, "outer_planes_before_relaxing": "Zn, As at 0.6 Å, Zn at 1.3 Å, As₂ at 1.9 Å", "on_the_relaxed_bare_face": "each element's outermost atom lies at a depth of 0.0 Å for As, 0.5 Å for Zn and 2.0 Å for Ge", "note": "The lattice lengths are the unstrained crystal's, and the bare levels the strained film's.", "hse06_gap_eV": 1.02, "r2scan_rvv10_gap_without_spin_orbit_coupling_eV": 0.65, "spin_orbit_coupling_included": true, "bare_ionisation_energy_eV": 5.04, "bare_electron_affinity_eV": 4.02}, "fit": "2 cells of ZnGeAs₂(101) on 3 of InP(110), with [010] along [001], in 73.5 Å² and 146 atoms; the film is strained by +4.1% and −0.2% in the plane and −1.5% along its normal", "values": {"valence_offset_eV": 0.5, "conduction_offset_eV": 0.14, "work_of_separation_J_per_m2": 0.89, "shortest_distance_across_A": 2.26, "interface_dipole_eV": -0.08, "alignment": "between types I and II, as the two conduction edges are nearly level"}, "standard_errors": {}, "definitions": {"valence_offset_eV": "The film's valence edge less the substrate's.", "conduction_offset_eV": "The film's conduction edge less the substrate's.", "work_of_separation_J_per_m2": "The energy to part the interface into two relaxed slabs, with the film still strained.", "shortest_distance_across_A": "The shortest distance between an atom of the substrate and one of the film.", "interface_dipole_eV": "How far joining raises the film's levels against the substrate's, from where a common vacuum level puts them."}, "search": ["the learned potential PET-MAD, with D3's dispersion, relaxed 32 placings, and has a work of separation of 0.95 J/m² for this one", "InP ends, before relaxing and in one cell of its face, in InP, InP at 2.1 Å", "ZnGeAs₂(101) is made neutral by a partly filled outer plane, and ends, before relaxing and in 2 cells of its face, in Zn, As at 0.6 Å, Zn at 1.3 Å, As₂ at 1.9 Å"], "other_endings": [], "bonding": "shortest distance across 2.26 Å (Zn–P, the film's atom first); contacts within 1.17 times their covalent radii and 0.7 Å of both atoms' shortest: Zn–P 1.4 per nm² at 2.26 Å, As–P 2.7 per nm² at 2.30–2.38 Å, Zn–In 1.4 per nm² at 2.51 Å, As–In 1.4 per nm² at 2.75 Å, Ge–In 1.4 per nm² at 2.82 Å", "structure": {"cell_A": [[0.0, 5.886, 0.0], [-12.486, 0.0, 0.0], [0.0, 0.0, 60.48]], "symbols": "In P In P In P In P In P In P In P In P In P In P In P In P In P In P In P In P In P In P In P In P In P In P In P In P In P In P In P In P In P In P In P In P In P Zn As Zn As As Ge Ge As As Ge Ge As As Zn Zn As As Zn Zn As As Ge Ge As As Ge Ge As As Zn Zn As As Zn Zn As As Ge Ge As As Ge Ge As As Zn Zn As As Zn Zn As As Ge Ge As As Ge Ge As As Zn Zn As As Zn Zn As As Ge Ge As As Ge Ge As As Zn As Zn", "substrate_atoms": 66, "positions_from_the_learned_potential_A": [[-8.33, 5.47, 7.31], [-6.24, 4.23, 6.65], [-6.24, 2.93, 8.87], [-8.32, 1.47, 8.97], [-8.32, 5.87, 11.06], [-6.24, 4.38, 11.0], [-6.24, 2.94, 13.11], [-8.32, 1.47, 13.11], [-8.32, 0.0, 15.19], [-6.24, 4.41, 15.19], [-6.24, 2.94, 17.27], [-8.32, 1.47, 17.27], [-8.32, 0.0, 19.35], [-6.24, 4.41, 19.35], [-6.24, 2.94, 21.44], [-8.32, 1.47, 21.44], [-8.38, 5.87, 23.47], [-6.26, 4.46, 23.45], [-6.33, 2.92, 25.43], [-8.38, 1.42, 25.55], [-8.42, 0.07, 27.76], [-6.36, 4.48, 27.42], [-4.16, 5.47, 7.31], [-2.08, 4.23, 6.65], [-2.08, 2.93, 8.87], [-4.16, 1.47, 8.97], [-4.16, 5.87, 11.06], [-2.08, 4.38, 11.0], [-2.08, 2.94, 13.11], [-4.16, 1.47, 13.11], [-4.16, 0.0, 15.19], [-2.08, 4.41, 15.19], [-2.08, 2.94, 17.27], [-4.16, 1.47, 17.27], [-4.16, 0.0, 19.35], [-2.08, 4.41, 19.35], [-2.08, 2.94, 21.44], [-4.16, 1.47, 21.44], [-4.15, 5.89, 23.51], [-2.06, 4.42, 23.51], [-2.01, 2.93, 25.57], [-4.17, 1.58, 25.52], [-4.25, 0.05, 27.5], [-2.12, 4.51, 27.53], [-0.0, 5.47, 7.31], [-10.41, 4.23, 6.65], [-10.4, 2.93, 8.87], [-12.48, 1.47, 8.97], [-12.48, 5.87, 11.06], [-10.4, 4.38, 11.0], [-10.41, 2.94, 13.11], [0.0, 1.47, 13.11], [0.0, 0.0, 15.19], [-10.41, 4.41, 15.19], [-10.41, 2.94, 17.27], [0.0, 1.47, 17.27], [0.0, 0.0, 19.35], [-10.41, 4.41, 19.35], [-10.41, 2.94, 21.44], [0.0, 1.47, 21.44], [-12.48, 0.02, 23.54], [-10.44, 4.38, 23.58], [-10.42, 2.92, 25.68], [-12.46, 1.41, 25.73], [-0.05, 0.05, 27.92], [-10.47, 4.34, 27.9], [-1.67, 4.61, 53.3], [-0.26, 0.46, 53.83], [-11.14, 4.98, 52.58], [-3.04, 2.93, 52.41], [-8.99, 0.26, 52.48], [-1.05, 1.58, 51.81], [-7.36, 4.86, 51.28], [-5.3, 0.12, 51.39], [-11.65, 3.05, 51.17], [-3.51, 4.51, 50.56], [-9.75, 1.64, 50.59], [-1.64, 0.12, 49.9], [-7.82, 2.99, 49.88], [-12.23, 4.56, 49.31], [-5.88, 1.52, 49.38], [-4.1, 3.07, 48.68], [-10.34, 0.16, 48.7], [-2.23, 1.59, 48.07], [-8.48, 4.54, 48.07], [-0.36, 3.07, 47.45], [-6.6, 0.12, 47.45], [-10.97, 1.6, 46.83], [-4.72, 4.54, 46.83], [-2.85, 0.1, 46.21], [-9.09, 3.04, 46.21], [-0.96, 4.54, 45.59], [-7.2, 1.6, 45.59], [-11.56, 0.12, 44.97], [-5.32, 3.06, 44.97], [-9.68, 4.54, 44.35], [-3.43, 1.6, 44.35], [-1.56, 3.08, 43.72], [-7.8, 0.14, 43.72], [-12.17, 1.59, 43.1], [-5.93, 4.54, 43.1], [-10.29, 3.07, 42.48], [-4.05, 0.12, 42.48], [-8.42, 1.6, 41.86], [-2.18, 4.54, 41.86], [-0.3, 0.1, 41.24], [-6.54, 3.04, 41.24], [-10.9, 4.54, 40.62], [-4.65, 1.6, 40.62], [-9.01, 0.12, 40.0], [-2.77, 3.06, 40.0], [-7.13, 4.54, 39.38], [-0.89, 1.6, 39.38], [-11.49, 3.08, 38.75], [-5.25, 0.14, 38.75], [-9.62, 1.59, 38.13], [-3.38, 4.54, 38.13], [-7.74, 3.07, 37.51], [-1.5, 0.12, 37.51], [-5.87, 1.6, 36.89], [-12.11, 4.54, 36.89], [-10.23, 0.1, 36.27], [-3.99, 3.04, 36.27], [-8.35, 4.54, 35.65], [-2.1, 1.6, 35.65], [-6.47, 0.12, 35.03], [-0.22, 3.06, 35.03], [-4.57, 4.57, 34.48], [-10.85, 1.58, 34.38], [-9.01, 3.1, 33.74], [-2.69, 0.08, 33.82], [-7.12, 1.62, 33.22], [-0.78, 4.55, 33.15], [-5.19, 3.04, 32.72], [-11.46, 0.18, 32.39], [-3.33, 1.58, 32.02], [-9.6, 4.6, 31.86], [-7.67, 0.1, 31.36], [-1.34, 2.86, 31.4], [-5.77, 4.5, 30.88], [-12.09, 1.45, 30.32], [-3.92, 0.05, 30.21], [-10.11, 3.06, 29.9], [-8.02, 1.79, 29.58], [-5.93, 2.95, 29.07], [-2.39, 4.1, 29.73]], "relaxed_positions_A": [[-8.33, 5.47, 7.31], [-6.24, 4.23, 6.65], [-6.24, 2.93, 8.87], [-8.32, 1.47, 8.97], [-8.32, 5.87, 11.06], [-6.24, 4.38, 11.0], [-6.24, 2.94, 13.11], [-8.32, 1.47, 13.11], [-8.32, 0.0, 15.19], [-6.24, 4.41, 15.19], [-6.24, 2.94, 17.27], [-8.32, 1.47, 17.27], [-8.32, 0.0, 19.35], [-6.24, 4.41, 19.35], [-6.24, 2.94, 21.44], [-8.32, 1.47, 21.44], [-8.39, 5.86, 23.47], [-6.26, 4.46, 23.45], [-6.33, 2.94, 25.45], [-8.36, 1.41, 25.53], [-8.46, 0.1, 27.76], [-6.37, 4.49, 27.45], [-4.16, 5.47, 7.31], [-2.08, 4.23, 6.65], [-2.08, 2.93, 8.87], [-4.16, 1.47, 8.97], [-4.16, 5.87, 11.06], [-2.08, 4.38, 11.0], [-2.08, 2.94, 13.11], [-4.16, 1.47, 13.11], [-4.16, 0.0, 15.19], [-2.08, 4.41, 15.19], [-2.08, 2.94, 17.27], [-4.16, 1.47, 17.27], [-4.16, 0.0, 19.35], [-2.08, 4.41, 19.35], [-2.08, 2.94, 21.44], [-4.16, 1.47, 21.44], [-4.15, 5.89, 23.53], [-2.06, 4.41, 23.52], [-2.0, 2.92, 25.6], [-4.18, 1.58, 25.55], [-4.27, 0.05, 27.53], [-2.13, 4.52, 27.56], [-0.0, 5.47, 7.31], [-10.41, 4.23, 6.65], [-10.4, 2.93, 8.87], [-12.48, 1.47, 8.97], [-12.48, 5.87, 11.06], [-10.4, 4.38, 11.0], [-10.41, 2.94, 13.11], [0.0, 1.47, 13.11], [0.0, 0.0, 15.19], [-10.41, 4.41, 15.19], [-10.41, 2.94, 17.27], [0.0, 1.47, 17.27], [0.0, 0.0, 19.35], [-10.41, 4.41, 19.35], [-10.41, 2.94, 21.44], [0.0, 1.47, 21.44], [-12.48, 0.01, 23.55], [-10.44, 4.37, 23.58], [-10.4, 2.9, 25.7], [-12.45, 1.4, 25.73], [-0.02, 0.04, 27.94], [-10.46, 4.29, 27.94], [-1.66, 4.62, 53.34], [-0.24, 0.47, 53.87], [-11.13, 4.99, 52.62], [-3.03, 2.94, 52.46], [-8.98, 0.27, 52.52], [-1.04, 1.58, 51.85], [-7.35, 4.87, 51.32], [-5.28, 0.13, 51.43], [-11.63, 3.06, 51.21], [-3.5, 4.52, 50.6], [-9.74, 1.64, 50.63], [-1.63, 0.13, 49.94], [-7.81, 3.0, 49.92], [-12.22, 4.56, 49.35], [-5.87, 1.52, 49.42], [-4.09, 3.08, 48.72], [-10.33, 0.16, 48.74], [-2.22, 1.6, 48.11], [-8.47, 4.54, 48.11], [-0.34, 3.07, 47.49], [-6.59, 0.13, 47.49], [-10.96, 1.6, 46.87], [-4.71, 4.54, 46.87], [-2.83, 0.11, 46.25], [-9.08, 3.05, 46.25], [-0.95, 4.55, 45.63], [-7.19, 1.61, 45.63], [-11.55, 0.12, 45.01], [-5.31, 3.07, 45.01], [-9.67, 4.55, 44.39], [-3.42, 1.61, 44.39], [-1.54, 3.09, 43.76], [-7.79, 0.14, 43.76], [-12.16, 1.6, 43.14], [-5.92, 4.54, 43.14], [-10.28, 3.07, 42.52], [-4.04, 0.13, 42.52], [-8.41, 1.6, 41.9], [-2.16, 4.54, 41.9], [-0.29, 0.11, 41.28], [-6.53, 3.05, 41.28], [-10.88, 4.55, 40.66], [-4.64, 1.61, 40.66], [-9.0, 0.12, 40.04], [-2.76, 3.07, 40.04], [-7.12, 4.55, 39.42], [-0.87, 1.61, 39.42], [-11.48, 3.09, 38.79], [-5.24, 0.14, 38.79], [-9.61, 1.6, 38.17], [-3.37, 4.54, 38.17], [-7.73, 3.07, 37.55], [-1.49, 0.13, 37.55], [-5.86, 1.6, 36.93], [-12.1, 4.54, 36.93], [-10.22, 0.11, 36.31], [-3.98, 3.05, 36.31], [-8.34, 4.55, 35.69], [-2.09, 1.61, 35.69], [-6.45, 0.12, 35.07], [-0.21, 3.07, 35.07], [-4.55, 4.58, 34.51], [-10.83, 1.59, 34.4], [-9.0, 3.13, 33.77], [-2.68, 0.11, 33.84], [-7.12, 1.62, 33.26], [-0.76, 4.58, 33.18], [-5.18, 3.05, 32.74], [-11.44, 0.22, 32.42], [-3.32, 1.61, 32.04], [-9.6, 4.62, 31.87], [-7.67, 0.13, 31.41], [-1.32, 2.88, 31.42], [-5.78, 4.52, 30.91], [-12.08, 1.46, 30.35], [-3.91, 0.06, 30.25], [-10.09, 3.05, 29.93], [-8.01, 1.78, 29.57], [-5.91, 2.96, 29.11], [-2.41, 4.08, 29.75]], "largest_force_eV_per_A": 0.021}, "notes_on_the_results": {"warnings": ["ZnGeAs₂'s bare levels, and so the dipole, are those of its partly filled plane, and may be far from a real surface's. So may the line-up, where the crystals hardly bond.", "The joined cell has rearranged, moving an atom of Zn in ZnGeAs₂ by 3.6 Å, and another search could end elsewhere."]}, "run_times": ["structure search with the learned potential PET-MAD and D3 (146 atoms): 314 s on 16 vCPUs (AMD EPYC).", "r²SCAN+rVV10 potentials and edges of a bulk crystal in our DFT code, 2 runs (2 to 8 atoms): 7 to 13 s each on 16 vCPUs (Intel Xeon).", "HSE06 band edges of a bulk crystal in our DFT code, 2 runs (2 to 8 atoms): 19 to 28 s each on 16 vCPUs (Intel Xeon).", "r²SCAN+rVV10 relaxation of a slab in our DFT code, 3 runs (66 to 146 atoms): 50 to 490 s each on 16 vCPUs (AMD EPYC).", "r²SCAN+rVV10 single point of a slab in our DFT code, 3 runs (66 to 146 atoms): 39 to 221 s each on 16 vCPUs (AMD EPYC)."]}